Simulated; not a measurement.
{"reaction": "Al(CH3CH(CH3)O)(CH3)2 + Cl → Al(CH3CH(CH2)O)(CH3)2 + HCl", "what": "Abstraction in the gas: Cl takes H from C.", "abbreviations": {"CH3CH(CH3)O": "isopropoxide"}, "about": "One reaction of two uncharged molecules in the gas. The first is a precursor for atomic layer or chemical vapour deposition, a fragment of one or the product of its earlier exchanges, and the other a co-reactant, etchant, by-product or radical that it may meet. Such reactions run where doses overlap, and are only analogues of those on a surface. The reaction was listed by rule, so the same pair may react faster in another way, and its molecules may never have been made. Each is taken as a monomer, though some, such as BH3 and many of Al's, dimerise. Formulas show which atoms are joined, and no multiple bonds.", "method": {"program": "PySCF 2.15.1, in Gaussian basis sets with density fitting. Elements beyond Kr have scalar-relativistic core potentials, and lighter ones no relativity.", "search": "The learned potential OrbMol-v2 searched each molecule's shapes, conformers and spins. It sought the path from random guesses with the bonds half made, and by drawing the free molecules together, and followed each saddle down on both sides. Isomers of one complex are taken to interconvert freely.", "structures": "The lowest few forms of each molecule and the lowest path's saddles were relaxed in ωB97X-D3(BJ), in def2-TZVP with def2-SVP on C and H. So were that path's intermediates, and the reactants' complex and the deepest one where the potential binds them by over 34 kJ/mol, in one whole spin. That functional also gave the harmonic vibrations (by finite differences), the dipoles, the Mayer bond orders and the Hirshfeld charges, whose free atoms are spherical, spin-restricted Hartree–Fock ones.", "energies": "Single points on those structures in def2-TZVPD, with no counterpoise correction. ωB97M-V is the main method, and each molecule has the spin that is lowest in it. Open shells are unrestricted, and so is a singlet saddle, pair's complex or molecule with a partly filled d shell, where ωB97X-D3(BJ) finds that lower. Those states were tested for stability only in that functional, from which the others start. The d⁰ molecules of Cr, Ru and Os were tested too, unless a doubt says otherwise, but are taken as open shells only where all four functionals prefer that by 8 kJ/mol or more, since exact exchange favours it. Other singlet molecules are restricted and untested. r²SCAN has no exact exchange, and usually puts barriers too low. Spin–orbit coupling is left out, but for the levels of free O, OH and halogen atoms, which are from separate first-order PBE0 runs in our DFT code.", "CCSD(T)": "On restricted Hartree–Fock orbitals with a frozen core, in def2-TZVPP, plus MP2's change on going to def2-QZVPP. It isn't extrapolated to a complete basis. Transition metals' outer s and p shells, and the d shells of Ga to Br and In to I, are correlated in these valence bases with no counterpoise correction, which overbinds their saddles and complexes (by up to 26 kJ/mol, or 39%, in a few tests in MP2).", "thermal_terms": "Ideal gases at 1 bar, of rigid rotors with unscaled harmonic vibrations, each in one conformer. The entropy of modes under about 100 cm⁻¹ is damped by Grimme's formula. All the methods share these terms.", "rates": "Transition-state theory from the free reactants over each saddle, with Eckart's tunnelling. That is in series with their meeting, as hard spheres 5 Å across, and with the products' parting, by detailed balance with such a meeting (or for a single product, with its falling apart at kT/h). They're forward rates, in the limit of high pressure, with any complex in a steady state. An error of 10 kJ/mol changes one eightfold at 300 °C. The shared entropies' error can be tenfold too, and isn't in the spread."}, "known_errors": ["Against measurements on small molecules, ωB97M-V missed three of our five marks. Its reaction enthalpies are off by 7 kJ/mol on average (8%) in 27 cases with no transition metal, which passed, and by 20 (24%) in 14 with one, which missed. Its 16 rates of abstraction are off threefold on average, which passed. Its 12 other rates are off twentyfold, and their changes between like cases by 106%, which missed. The worst are its only two of transition metals: Ti(NMe2)4 with NH3 is ten million times too slow, for no known reason, and Fe(CO)4 with H2, which changes spin, 20,000 times too fast. Its 20 activation energies are off by 7 kJ/mol (42%), which missed. In that order CCSD(T), which lacks that Ti case, is off by 6%, 16%, elevenfold, eightfold and 21%. Four more cases have no calculated rate. Nearly all the rates are of silanes and germanes, and none is of Mo, W, Ru, Rh or Ir, nor of an exchange between centres, a silylation, an addition to an oxo or a transfer of O.", "In 47 random cases with a rate, most of them small, a separate search from other random starts gave one over ten times higher in 1 (2%), by 300,000 times, and over ten times lower in 2.", "DFT refines only the potential's lowest saddle for a stage, unless that fails. "], "molecules": {"Al(CH3CH(CH3)O)(CH3)2": {"spin": "singlet", "reacting_bonds": ["C–H 1.10 Å, order 0.97"], "charges_e": ["Al +0.61", "C -0.12"], "dipole_D": 0.99, "symmetry_number": 1}, "Cl": {"spin": "doublet", "dipole_D": 0.0, "symmetry_number": 1}, "Al(CH3CH(CH2)O)(CH3)2": {"spin": "doublet", "charges_e": ["Al +0.60"], "dipole_D": 1.06, "symmetry_number": 1}, "HCl": {"spin": "singlet", "reacting_bonds": ["Cl–H 1.28 Å, order 0.99"], "charges_e": ["Cl -0.13"], "dipole_D": 1.26, "symmetry_number": 1}}, "reaction_enthalpy_at_298_K_kJ_mol": {"ωB97M-V": -2.4, "PW6B95-D3(BJ)": -3.4, "PBE0-D3(BJ)": -8.6, "r²SCAN-D4": -19.5, "CCSD(T)": 2.4, "range": "21.9 kJ/mol, of values near zero", "signs": "differ"}, "of_which_zero_point_kJ_mol": -21.1, "reaction_entropy_at_298_K_J_mol_K": 22.0, "ωB97M-V_reaction_free_energy_at_1_bar_kJ_mol": {"100 °C": -10.9, "200 °C": -13.6, "300 °C": -16.4, "400 °C": -19.3}, "paths": [{"whole_spin": "doublet", "tries": 88, "path": "The lowest found. A lower one may exist.", "stages": [{"no_barrier": "On the potential the free products can fall together into the reactants' complex with no barrier. ωB97X-D3(BJ) single points at 20 places on that approach, from +4 to -214 kJ/mol over those molecules in their lowest spins, show none over 4 kJ/mol, though one between two of them wouldn't show, and that functional and basis tend to bind more than ωB97M-V does."}], "lowest_complexes_found": [{"what": "the reactants' complex", "enthalpy_over_the_free_reactants_at_298_K_kJ_mol": {"ωB97M-V": -188.3, "PW6B95-D3(BJ)": -196.8, "PBE0-D3(BJ)": -198.6, "r²SCAN-D4": -217.8, "range": "29.5 kJ/mol, 15% of their mean size", "signs": "agree"}, "entropy_at_298_K_J_mol_K": -117.5, "parting": ["C–H 1.10 Å, order 0.97"], "forming": ["Cl–H 3.36 Å, order 0.00"], "other_bonds_between_the_two": ["Al–Cl 2.13 Å, order 1.10"], "charge_on_the_first_reactants_atoms_e": 0.25, "spin_on_them": 0.97}]}], "rates": {"no_saddle": "The methods enter only by the reaction's free energy, so their agreement says nothing of the rate's error.", "°C": [100, 200, 300, 400], "log10_rate_constant_cm3_per_molecule_and_s": {"ωB97M-V": [-9.4, -9.3, -9.3, -9.3], "PW6B95-D3(BJ)": [-9.4, -9.3, -9.3, -9.3], "PBE0-D3(BJ)": [-9.4, -9.3, -9.3, -9.2], "r²SCAN-D4": [-9.4, -9.3, -9.3, -9.2], "CCSD(T)": [-9.4, -9.4, -9.3, -9.3], "range": [0.0, 0.1, 0.0, 0.1]}, "ωB97M-V_log10_chance_per_collision": [0.0, 0.0, 0.0, 0.0], "ωB97M-V_limited_at_300_°C_by": "the reactants' meeting, so this is only a ceiling, and the need to line up can make the real rate far lower"}, "doubts": ["Some of these results are doubtful; see the notes after them."], "notes_on_the_results": {"doubts": ["At 100 °C and 1 bar a complex's free energy in ωB97M-V is 134 kJ/mol under both the free reactants' and the products'. So once collisions have cooled it the pair can be held there, and the products may come far more slowly than this rate, which counts only free reactants."]}, "run_times": ["search over shapes, conformers and spins, with the learned potential OrbMol-v2, 3 runs (2 to 20 atoms): 10 to 82 s each on 4 vCPUs (AMD EPYC).", "ωB97X-D3(BJ) relaxations and vibrations, and single points in four functionals, in PySCF, 2 runs (19 to 20 atoms): 726 to 1,363 s each on 8 vCPUs (AMD EPYC, Intel Xeon).", "ωB97X-D3(BJ) relaxations and vibrations, and single points in four functionals, in PySCF, 2 runs (1 to 2 atoms): 4 to 8 s each on 4 vCPUs (AMD EPYC).", "search for a reaction's path, with the learned potential OrbMol-v2 (21 atoms): 792 s on 16 vCPUs (AMD EPYC).", "ωB97X-D3(BJ) single points along a path, in PySCF (21 atoms): 1,024 s on 8 vCPUs (AMD EPYC).", "ωB97X-D3(BJ) relaxation of a complex, its vibrations, and single points in four functionals, in PySCF (21 atoms): 1,690 s on 8 vCPUs (AMD EPYC).", "CCSD(T) in a triple-zeta basis, and MP2 in that and a quadruple-zeta one, in PySCF (20 atoms): 2,099 s on 16 vCPUs (Intel Xeon).", "CCSD(T) in a triple-zeta basis, and MP2 in that and a quadruple-zeta one, in PySCF, 2 runs (1 to 2 atoms): 4 s each on 4 vCPUs (AMD EPYC).", "CCSD(T) in a triple-zeta basis, and MP2 in that and a quadruple-zeta one, in PySCF (19 atoms): 10,458 s on 32 vCPUs (AMD EPYC)."]}